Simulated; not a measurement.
{"series": "Crystals of F and Mo", "what_changes": "the composition, and with it the structure", "about": "These values are gathered from the members' own records, and the series may have further members that aren't given here. A pair of members is compared in the methods that have both. The methods disagree on it if two put it in opposite orders, each by more than any stated margin, and it's otherwise too close to tell if one is within that margin. Signs are counted likewise. A percentage is null where the mean size is within the margin. Agreement between methods doesn't show that they're right.", "quantities": [{"quantity": "the static energy of formation from the elements, in eV an atom", "methods_and_checks": ["Plane-wave PAW DFT, with no Hubbard U or spin–orbit coupling. rev-vdW-DF2 made the structures, and the other functionals are single points on those. Each energy had a search for lower electronic states, and is extrapolated to no smearing. optB88-vdW is close kin to rev-vdW-DF2, so their agreement shows little, and RPBE has no dispersion, which leaves layered and molecular crystals strained or unbound. F is counted from the free molecule. This sort of solid hasn't been checked against measurements here."], "members": [{"member": "MoF6 in Pnma (62)", "rev-vdW-DF2": -2.581, "r²SCAN+rVV10": -2.707, "optB88-vdW": -2.65, "RPBE": -2.447}, {"member": "MoF5 in C2/m (12)", "rev-vdW-DF2": -2.533, "r²SCAN+rVV10": -2.703, "optB88-vdW": -2.615, "RPBE": -2.397}, {"member": "MoF3 in R-3c (167)", "rev-vdW-DF2": -2.276, "r²SCAN+rVV10": -2.614, "optB88-vdW": -2.397, "RPBE": -2.148}], "agreement": {"margin": 0.01, "all methods": {"on_each_member's_sign": {"agree": 3, "disagree": 0}, "on_each_pair's_order": {"agree": 2, "disagree": 0, "too_close_to_tell": 1}}, "r²SCAN+rVV10 against rev-vdW-DF2": {"on_each_member's_sign": {"agree": 3, "disagree": 0}, "on_each_pair's_order": {"agree": 2, "disagree": 0, "too_close_to_tell": 1}, "mean_difference": -0.211, "mean_absolute_difference_as_percent_of_the_mean_size": 8.6, "mean_absolute_difference_in_changes_between_members_as_percent_of_their_mean_size": 69.5}, "optB88-vdW against rev-vdW-DF2": {"on_each_member's_sign": {"agree": 3, "disagree": 0}, "on_each_pair's_order": {"agree": 3, "disagree": 0}, "mean_difference": -0.0907, "mean_absolute_difference_as_percent_of_the_mean_size": 3.7, "mean_absolute_difference_in_changes_between_members_as_percent_of_their_mean_size": 17.0}, "RPBE against rev-vdW-DF2": {"on_each_member's_sign": {"agree": 3, "disagree": 0}, "on_each_pair's_order": {"agree": 3, "disagree": 0}, "mean_difference": 0.133, "mean_absolute_difference_as_percent_of_the_mean_size": 5.4, "mean_absolute_difference_in_changes_between_members_as_percent_of_their_mean_size": 2.6}}}]}